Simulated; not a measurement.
{"material": "Pnma TlAgTe(100) on F-43m ZnS(100)", "family": "junctions of semiconductors and insulators", "design": {"substrate": "ZnS", "film": "TlAgTe", "fit": 1}, "method": "One abrupt interface between two stoichiometric slabs in vacuum, at 0 K, with the film strained to the substrate. Indices are on the axes of each space group's standard setting. Each crystal was relaxed beforehand in r²SCAN+rVV10 in VASP. The learned potential PET-MAD ranked its faces and endings, and with D3 chose the arrangement, and but for magnetic metals and some other magnets set the film's thinning and inner displacements and each slab's far face, which DFT holds as they are. r²SCAN+rVV10 in our DFT code (PAW, 480 eV, dipole correction) relaxed up to 6 Å on each side of the interface, and the same atoms of each slab alone, for up to three pairs of endings. The values are those of the pair with the highest work of separation less the cost of its two cuts, which is the potential's less what the bare slabs gain in DFT. Band edges are those of the unstrained bulk crystals in HSE06, plus any spin–orbit shift from r²SCAN in VASP, lined up by the atoms' potentials in each slab's middle, and followed to the interface along any field there.", "check_against_measurements": {"summary": "The valence offsets were compared with published measurements on 103 pairs, whatever face was measured, and the conduction offsets on 40, many of them derived from measured gaps. They were 0.91 and 0.93 eV off (root mean square). Half of the valence offsets were within 0.38 eV, but 19 missed by over 1 eV, and the worst by 3.9 eV. Sorted afterwards, those with a face that is said to be made neutral by a partly filled plane, or with a warning of a field, did no better than predicting no change, and those with a gap of over 6 eV were about 1.2 eV off. The work and the dipole are unchecked. About a fifth of the library was added after this comparison: most of its magnets, ordered alloys and semimetals, every crystal of over 24 atoms, and those with Pr, Nd or a noble gas.", "properties": {"valence offset": {"bar": "missed, with a mean error in a change of 0.92 eV, against a bar of 0.35 and 1.76 for predicting no change", "least_change_taken_as_resolved": "0.95 eV"}, "conduction offset": {"bar": "missed, with a mean error in a change of 0.70 eV, against a bar of 0.35 and 1.42 for predicting no change", "least_change_taken_as_resolved": "0.95 eV"}}}, "known_limit": "Our DFT code often warns that a k-mesh, which is shifted off Γ, lacks the crystal's symmetry. For 107 bulk crystals with that warning, the HSE06 gaps were within 0.1 eV of VASP's. Its effect on the slabs is untested.", "warnings": ["Spin–orbit coupling may close or invert TlAgTe's gap, which these edges don't allow for, so they may be out by a few tenths of an eV.", "Nothing tests how far the two crystals would react in time, or whether this interface could be grown. Other faces, endings or oxygen contents can give very different values."], "caution": "Some of these results are doubtful; see the notes after them.", "substrate": {"formula": "ZnS", "space_group": "F-43m", "lattice_lengths_A": [5.37, 5.37, 5.37], "face": "(100)", "cells_in_the_ending": 2, "outer_planes_before_relaxing": "Zn, S₂ at 1.3 Å, Zn₂ at 2.7 Å", "on_the_relaxed_bare_face": "each element's outermost atom lies at a depth of 0.0 Å for Zn and 0.2 Å for S", "hse06_gap_eV": 3.4, "r2scan_rvv10_gap_without_spin_orbit_coupling_eV": 2.7, "spin_orbit_coupling_included": true, "bare_ionisation_energy_eV": 6.29, "bare_electron_affinity_eV": 2.89}, "film": {"formula": "TlAgTe", "space_group": "Pnma", "lattice_lengths_A": [8.725, 4.876, 7.83], "face": "(100)", "cells_in_the_ending": 1, "outer_planes_before_relaxing": "Tl, AgTe at 1.4 Å, AgTe at 2.7 Å (the cut goes through a plane of Tl₂, and leaves it partly filled, with Tl)", "on_the_relaxed_bare_face": "each element's outermost atom lies at a depth of 0.0 Å for Tl, 0.8 Å for Te and 1.3 Å for Ag", "note": "The lattice lengths are the unstrained crystal's, and the bare levels the strained film's.", "hse06_gap_eV": 0.88, "r2scan_rvv10_gap_without_spin_orbit_coupling_eV": 0.83, "spin_orbit_coupling_included": true, "bare_ionisation_energy_eV": 4.52, "bare_electron_affinity_eV": 3.64}, "fit": "3 cells of TlAgTe(100) on 8 of ZnS(100), with [001] along [01-1], in 115.4 Å² and 220 atoms; the film is strained by +3.9% and −3.0% in the plane and −0.4% along its normal", "values": {"valence_offset_eV": 1.35, "conduction_offset_eV": -1.18, "work_of_separation_J_per_m2": 0.55, "shortest_distance_across_A": 2.57, "interface_dipole_eV": -0.42, "alignment": "straddling (type I), with the lower conduction edge in TlAgTe and the higher valence edge in TlAgTe"}, "standard_errors": {}, "definitions": {"valence_offset_eV": "The film's valence edge less the substrate's.", "conduction_offset_eV": "The film's conduction edge less the substrate's.", "work_of_separation_J_per_m2": "The energy to part the interface into two relaxed slabs, with the film still strained.", "shortest_distance_across_A": "The shortest distance between an atom of the substrate and one of the film.", "interface_dipole_eV": "How far joining raises the film's levels against the substrate's, from where a common vacuum level puts them."}, "search": ["the learned potential PET-MAD, with D3's dispersion, relaxed 32 placings of 4 pairs of endings, and has a work of separation of 0.53 J/m² for this one", "ZnS(100) is made neutral by a partly filled outer plane, and ends, before relaxing and in 2 cells of its face, in Zn, S₂ at 1.3 Å, Zn₂ at 2.7 Å", "TlAgTe ends, before relaxing and in one cell of its face, in Tl, AgTe at 1.4 Å, AgTe at 2.7 Å (the cut goes through a plane of Tl₂, and leaves it partly filled, with Tl)"], "other_endings": ["in the same DFT with TlAgTe ending in Tl, AgTe at 1.6 Å, AgTe at 3.0 Å (the cut goes through a plane of Tl₂, and leaves it partly filled, with Tl), which ranks 0.06 J/m² behind: valence offset +1.27 eV, conduction offset −1.25 eV, dipole −0.86 eV and work of separation 0.49 J/m², with a bare ionisation energy of 4.16 eV for TlAgTe and Te–Zn nearest across (its joined cell's furthest atom, of Tl, moved 3.52 Å; less sure, for a rearranged joined cell)", "in the same DFT with ZnS ending in S, Zn₂ at 1.3 Å, S₂ at 2.7 Å, which ranks 0.60 J/m² behind: valence offset +2.91 eV, conduction offset +0.39 eV, dipole −0.65 eV and work of separation 0.24 J/m², with a bare ionisation energy of 8.09 eV for ZnS and Tl–Zn nearest across (its joined cell's furthest atom, of Tl, moved 2.28 Å; less sure, for a rearranged joined cell)"], "bonding": "shortest distance across 2.57 Å (Te–Zn, the film's atom first); contacts within 1.17 times their covalent radii and 0.7 Å of both atoms' shortest: Te–Zn 1.7 per nm² at 2.57 Å, Ag–S 0.9 per nm² at 2.76 Å, Ag–Zn 0.9 per nm² at 3.06 Å, Tl–Zn 0.9 per nm² at 3.06 Å", "structure": {"cell_A": [[0.0, 7.595, 0.0], [-15.19, 0.0, 0.0], [0.0, 0.0, 57.6]], "symbols": "Zn S S Zn Zn S S Zn Zn S S Zn Zn S S Zn Zn S S Zn Zn S S Zn Zn S S Zn Zn S S Zn Zn S S Zn Zn S S Zn Zn S S Zn Zn S S Zn Zn S S Zn Zn S S Zn Zn S S Zn Zn S S Zn Zn S S Zn Zn S S Zn Zn S S Zn Zn S S Zn Zn S S Zn Zn S S Zn Zn S S Zn Zn S S Zn Zn S S Zn Zn S S Zn Zn S S Zn Zn S S Zn Tl Ag Te Te Ag Tl Tl Ag Te Te Ag Tl Tl Ag Te Te Ag Tl Tl Ag Te Te Ag Tl Tl Ag Te Te Ag Tl Tl Ag Te Te Ag Tl Tl Ag Te Te Ag Tl Tl Ag Te Te Ag Tl Tl Ag Te Te Ag Tl Tl Ag Te Te Ag Tl Tl Ag Te Te Ag Tl Tl Ag Te Te Ag Tl Tl Ag Te Te Ag Tl Tl Ag Te Te Ag Tl Tl Ag Te Te Ag Tl Tl Ag Te Te Ag Tl Tl Ag Te Te Ag Tl Tl Ag Te Te Ag Tl", "substrate_atoms": 112, "positions_from_the_learned_potential_A": [[-5.7, 1.9, 6.88], [-7.81, 1.9, 7.08], [-7.39, 5.7, 7.07], [-7.6, 0.0, 8.46], [-7.6, 3.8, 8.46], [-5.7, 3.78, 9.81], [-9.5, 3.82, 9.82], [-5.7, 1.9, 11.18], [-9.49, 1.9, 11.15], [-7.6, 1.9, 12.5], [-7.6, 5.7, 12.5], [-11.39, 3.8, 13.84], [-7.6, 3.8, 13.84], [-5.7, 3.8, 15.18], [-9.49, 3.8, 15.18], [-5.7, 1.9, 16.53], [-9.49, 1.9, 16.53], [-7.6, 1.9, 17.87], [-7.6, 5.7, 17.87], [-11.43, 3.8, 19.22], [-7.6, 3.8, 19.18], [-5.71, 3.79, 20.57], [-9.48, 3.79, 20.59], [-9.55, 5.82, 21.88], [-9.54, 1.77, 21.94], [-7.58, 1.76, 23.2], [-7.59, 5.89, 23.14], [-7.57, 3.81, 22.42], [-9.5, 5.7, 6.88], [-11.61, 5.7, 7.08], [-11.19, 1.9, 7.07], [-11.39, 3.8, 8.46], [-11.39, 0.0, 8.46], [-9.5, 7.58, 9.81], [-13.29, 0.02, 9.82], [-9.49, 5.7, 11.18], [-13.29, 5.7, 11.15], [-11.39, 5.7, 12.5], [-11.39, 1.9, 12.5], [0.0, 0.0, 13.84], [-11.39, 0.0, 13.84], [-9.49, 0.0, 15.18], [-13.29, 0.0, 15.18], [-9.49, 5.7, 16.53], [-13.29, 5.7, 16.53], [-11.39, 5.7, 17.87], [-11.39, 1.9, 17.87], [-15.18, 7.59, 19.22], [-11.46, 0.0, 19.19], [-9.53, 0.01, 20.46], [-13.31, 7.59, 20.59], [-13.3, 1.87, 21.98], [-13.27, 5.7, 21.96], [-11.36, 5.63, 23.28], [-11.38, 1.94, 23.31], [-11.67, 7.58, 24.35], [-13.3, 1.9, 6.88], [-0.21, 1.9, 7.08], [-14.99, 5.7, 7.07], [-0.0, 0.0, 8.46], [-0.0, 3.8, 8.46], [-13.29, 3.78, 9.81], [-1.9, 3.82, 9.82], [-13.29, 1.9, 11.18], [-1.9, 1.9, 11.15], [-0.0, 1.9, 12.5], [0.0, 5.7, 12.5], [-3.8, 3.8, 13.84], [0.0, 3.8, 13.84], [-13.29, 3.8, 15.18], [-1.9, 3.8, 15.18], [-13.29, 1.9, 16.53], [-1.9, 1.9, 16.53], [0.0, 1.9, 17.87], [0.0, 5.7, 17.87], [-3.75, 3.8, 19.22], [-15.18, 3.8, 19.22], [-13.31, 3.79, 20.61], [-1.88, 3.79, 20.6], [-1.91, 5.7, 21.94], [-1.87, 1.87, 21.96], [-0.0, 1.69, 23.39], [-0.01, 5.86, 23.38], [-0.0, 3.77, 23.98], [-1.9, 5.7, 6.88], [-4.01, 5.7, 7.08], [-3.59, 1.9, 7.07], [-3.8, 3.8, 8.46], [-3.8, 0.0, 8.46], [-1.9, 7.58, 9.81], [-5.7, 0.02, 9.82], [-1.9, 5.7, 11.18], [-5.7, 5.7, 11.15], [-3.8, 5.7, 12.5], [-3.8, 1.9, 12.5], [-7.6, 0.0, 13.84], [-3.8, 0.0, 13.84], [-1.9, 0.0, 15.18], [-5.7, 0.0, 15.18], [-1.9, 5.7, 16.53], [-5.7, 5.7, 16.53], [-3.8, 5.7, 17.87], [-3.8, 1.9, 17.87], [-7.6, 0.0, 19.19], [-3.73, 0.0, 19.19], [-1.87, 7.59, 20.57], [-5.66, 0.01, 20.44], [-5.64, 1.76, 21.91], [-5.63, 5.82, 21.86], [-3.82, 5.64, 23.24], [-3.8, 1.95, 23.25], [-3.55, 7.59, 24.31], [-5.2, 1.46, 50.72], [-2.66, 6.88, 49.31], [-5.2, 5.77, 49.76], [-2.67, 1.99, 48.46], [-5.2, 3.46, 48.2], [-2.66, 5.14, 46.87], [-5.2, 0.2, 46.76], [-2.67, 2.18, 45.43], [-5.2, 3.54, 45.26], [-2.67, 7.33, 44.09], [-5.2, 5.98, 43.91], [-2.67, 4.07, 42.63], [-5.2, 1.43, 42.36], [-2.67, 7.12, 41.08], [-5.2, 5.76, 40.91], [-2.67, 1.96, 39.74], [-5.2, 3.32, 39.56], [-2.67, 5.23, 38.28], [-5.2, 0.27, 38.02], [-2.67, 2.18, 36.74], [-5.2, 3.54, 36.56], [-2.67, 7.33, 35.39], [-5.2, 5.98, 35.22], [-2.67, 4.07, 33.93], [-5.2, 1.43, 33.67], [-2.67, 7.12, 32.39], [-5.2, 5.76, 32.21], [-2.67, 1.96, 31.04], [-5.2, 3.32, 30.87], [-2.65, 5.23, 29.61], [-5.2, 0.35, 29.39], [-2.55, 2.16, 28.06], [-5.13, 3.55, 27.86], [-2.64, 7.32, 26.67], [-5.28, 6.19, 26.89], [-2.86, 3.78, 25.43], [-10.26, 1.46, 50.72], [-7.73, 6.88, 49.31], [-10.26, 5.77, 49.76], [-7.73, 1.99, 48.46], [-10.26, 3.46, 48.2], [-7.72, 5.14, 46.87], [-10.26, 0.2, 46.76], [-7.73, 2.18, 45.43], [-10.26, 3.54, 45.26], [-7.73, 7.33, 44.09], [-10.26, 5.98, 43.91], [-7.73, 4.07, 42.63], [-10.26, 1.43, 42.36], [-7.73, 7.12, 41.08], [-10.26, 5.76, 40.91], [-7.73, 1.96, 39.74], [-10.26, 3.32, 39.56], [-7.73, 5.23, 38.28], [-10.26, 0.27, 38.02], [-7.73, 2.18, 36.74], [-10.26, 3.54, 36.56], [-7.73, 7.33, 35.39], [-10.26, 5.98, 35.22], [-7.73, 4.07, 33.93], [-10.26, 1.43, 33.67], [-7.73, 7.12, 32.39], [-10.26, 5.76, 32.21], [-7.73, 1.96, 31.04], [-10.26, 3.32, 30.87], [-7.72, 5.32, 29.5], [-10.26, 0.34, 29.4], [-7.73, 2.08, 28.16], [-10.34, 3.54, 27.88], [-7.73, 7.44, 26.57], [-10.17, 6.19, 26.9], [-7.75, 3.95, 25.67], [-0.14, 1.46, 50.72], [-12.79, 6.88, 49.31], [-0.13, 5.77, 49.76], [-12.79, 1.99, 48.46], [-0.13, 3.46, 48.2], [-12.79, 5.14, 46.87], [-0.13, 0.2, 46.76], [-12.79, 2.18, 45.43], [-0.14, 3.54, 45.26], [-12.79, 7.33, 44.09], [-0.14, 5.98, 43.91], [-12.79, 4.07, 42.63], [-0.14, 1.43, 42.36], [-12.79, 7.12, 41.08], [-0.14, 5.76, 40.91], [-12.79, 1.96, 39.74], [-0.14, 3.32, 39.56], [-12.8, 5.23, 38.28], [-0.14, 0.27, 38.02], [-12.79, 2.18, 36.74], [-0.14, 3.54, 36.56], [-12.79, 7.33, 35.39], [-0.14, 5.98, 35.22], [-12.79, 4.07, 33.93], [-0.14, 1.43, 33.67], [-12.79, 7.12, 32.39], [-0.14, 5.76, 32.21], [-12.79, 1.96, 31.04], [-0.14, 3.32, 30.87], [-12.81, 5.24, 29.6], [-0.13, 0.3, 29.26], [-12.9, 2.14, 28.06], [-0.12, 3.67, 27.83], [-12.79, 7.32, 26.64], [-0.11, 5.94, 26.11], [-12.49, 3.78, 25.42]], "relaxed_positions_A": [[-5.7, 1.9, 6.88], [-7.81, 1.9, 7.08], [-7.39, 5.7, 7.07], [-7.6, 0.0, 8.46], [-7.6, 3.8, 8.46], [-5.7, 3.78, 9.81], [-9.5, 3.82, 9.82], [-5.7, 1.9, 11.18], [-9.49, 1.9, 11.15], [-7.6, 1.9, 12.5], [-7.6, 5.7, 12.5], [-11.39, 3.8, 13.84], [-7.6, 3.8, 13.84], [-5.7, 3.8, 15.18], [-9.49, 3.8, 15.18], [-5.7, 1.9, 16.53], [-9.49, 1.9, 16.53], [-7.6, 1.9, 17.87], [-7.6, 5.7, 17.87], [-11.44, 3.8, 19.23], [-7.6, 3.8, 19.19], [-5.7, 3.79, 20.57], [-9.49, 3.79, 20.59], [-9.56, 5.82, 21.89], [-9.55, 1.77, 21.94], [-7.59, 1.75, 23.21], [-7.59, 5.9, 23.14], [-7.58, 3.81, 22.48], [-9.5, 5.7, 6.88], [-11.61, 5.7, 7.08], [-11.19, 1.9, 7.07], [-11.39, 3.8, 8.46], [-11.39, 0.0, 8.46], [-9.5, 7.58, 9.81], [-13.29, 0.02, 9.82], [-9.49, 5.7, 11.18], [-13.29, 5.7, 11.15], [-11.39, 5.7, 12.5], [-11.39, 1.9, 12.5], [0.0, 0.0, 13.84], [-11.39, 0.0, 13.84], [-9.49, 0.0, 15.18], [-13.29, 0.0, 15.18], [-9.49, 5.7, 16.53], [-13.29, 5.7, 16.53], [-11.39, 5.7, 17.87], [-11.39, 1.9, 17.87], [-15.19, 7.59, 19.22], [-11.46, 0.0, 19.2], [-9.54, 0.01, 20.46], [-13.31, 7.59, 20.59], [-13.31, 1.88, 21.99], [-13.27, 5.71, 21.97], [-11.36, 5.62, 23.29], [-11.38, 1.96, 23.31], [-11.67, 7.59, 24.34], [-13.3, 1.9, 6.88], [-0.21, 1.9, 7.08], [-14.99, 5.7, 7.07], [-0.0, 0.0, 8.46], [-0.0, 3.8, 8.46], [-13.29, 3.78, 9.81], [-1.9, 3.82, 9.82], [-13.29, 1.9, 11.18], [-1.9, 1.9, 11.15], [0.0, 1.9, 12.5], [0.0, 5.7, 12.5], [-3.8, 3.8, 13.84], [0.0, 3.8, 13.84], [-13.29, 3.8, 15.18], [-1.9, 3.8, 15.18], [-13.29, 1.9, 16.53], [-1.9, 1.9, 16.53], [0.0, 1.9, 17.87], [0.0, 5.7, 17.87], [-3.75, 3.8, 19.22], [-15.18, 3.8, 19.23], [-13.31, 3.79, 20.61], [-1.88, 3.79, 20.6], [-1.92, 5.71, 21.95], [-1.88, 1.88, 21.97], [-0.01, 1.69, 23.4], [-0.02, 5.87, 23.37], [0.0, 3.78, 23.98], [-1.9, 5.7, 6.88], [-4.01, 5.7, 7.08], [-3.59, 1.9, 7.07], [-3.8, 3.8, 8.46], [-3.8, 0.0, 8.46], [-1.9, 7.58, 9.81], [-5.7, 0.02, 9.82], [-1.9, 5.7, 11.18], [-5.7, 5.7, 11.15], [-3.8, 5.7, 12.5], [-3.8, 1.9, 12.5], [-7.6, 0.0, 13.84], [-3.8, 0.0, 13.84], [-1.9, 0.0, 15.18], [-5.7, 0.0, 15.18], [-1.9, 5.7, 16.53], [-5.7, 5.7, 16.53], [-3.8, 5.7, 17.87], [-3.8, 1.9, 17.87], [-7.6, 0.0, 19.2], [-3.73, 0.0, 19.19], [-1.88, 7.59, 20.58], [-5.66, 0.02, 20.44], [-5.65, 1.77, 21.92], [-5.64, 5.82, 21.86], [-3.83, 5.63, 23.25], [-3.81, 1.97, 23.28], [-3.57, 7.6, 24.3], [-5.19, 1.53, 50.71], [-2.65, 6.94, 49.3], [-5.18, 5.84, 49.75], [-2.66, 2.05, 48.45], [-5.19, 3.53, 48.19], [-2.65, 5.21, 46.86], [-5.19, 0.26, 46.75], [-2.66, 2.24, 45.42], [-5.19, 3.6, 45.24], [-2.66, 7.4, 44.07], [-5.19, 6.04, 43.9], [-2.66, 4.14, 42.62], [-5.19, 1.49, 42.35], [-2.66, 7.18, 41.07], [-5.19, 5.83, 40.9], [-2.66, 2.03, 39.73], [-5.19, 3.39, 39.55], [-2.66, 5.29, 38.27], [-5.19, 0.34, 38.0], [-2.66, 2.24, 36.72], [-5.19, 3.6, 36.55], [-2.66, 7.4, 35.38], [-5.19, 6.04, 35.2], [-2.66, 4.14, 33.92], [-5.19, 1.49, 33.66], [-2.66, 7.18, 32.38], [-5.19, 5.83, 32.2], [-2.66, 2.03, 31.03], [-5.19, 3.39, 30.86], [-2.65, 5.23, 29.57], [-5.2, 0.37, 29.37], [-2.55, 2.13, 28.07], [-5.12, 3.51, 27.83], [-2.63, 7.3, 26.67], [-5.27, 6.16, 26.89], [-2.83, 3.8, 25.44], [-10.25, 1.53, 50.71], [-7.72, 6.94, 49.3], [-10.25, 5.84, 49.75], [-7.72, 2.05, 48.45], [-10.25, 3.53, 48.19], [-7.71, 5.21, 46.86], [-10.25, 0.26, 46.75], [-7.72, 2.24, 45.42], [-10.25, 3.6, 45.24], [-7.72, 7.4, 44.07], [-10.25, 6.04, 43.9], [-7.72, 4.14, 42.62], [-10.25, 1.49, 42.35], [-7.72, 7.18, 41.07], [-10.25, 5.83, 40.9], [-7.72, 2.03, 39.73], [-10.25, 3.39, 39.55], [-7.72, 5.29, 38.27], [-10.25, 0.34, 38.0], [-7.72, 2.24, 36.72], [-10.25, 3.6, 36.55], [-7.72, 7.4, 35.38], [-10.25, 6.04, 35.2], [-7.72, 4.14, 33.92], [-10.25, 1.49, 33.66], [-7.72, 7.18, 32.38], [-10.25, 5.83, 32.2], [-7.72, 2.03, 31.03], [-10.25, 3.39, 30.86], [-7.71, 5.32, 29.46], [-10.25, 0.36, 29.37], [-7.72, 2.06, 28.16], [-10.32, 3.52, 27.86], [-7.72, 7.41, 26.57], [-10.17, 6.16, 26.89], [-7.73, 3.96, 25.67], [-0.13, 1.53, 50.71], [-12.78, 6.94, 49.3], [-0.12, 5.84, 49.75], [-12.78, 2.05, 48.45], [-0.12, 3.53, 48.19], [-12.78, 5.21, 46.86], [-0.12, 0.26, 46.75], [-12.78, 2.24, 45.42], [-0.13, 3.6, 45.24], [-12.78, 7.4, 44.07], [-0.13, 6.04, 43.9], [-12.78, 4.14, 42.62], [-0.13, 1.49, 42.35], [-12.78, 7.18, 41.07], [-0.13, 5.83, 40.9], [-12.78, 2.03, 39.73], [-0.13, 3.39, 39.55], [-12.78, 5.29, 38.27], [-0.13, 0.34, 38.0], [-12.78, 2.24, 36.72], [-0.13, 3.6, 36.55], [-12.78, 7.4, 35.38], [-0.13, 6.04, 35.2], [-12.78, 4.14, 33.92], [-0.13, 1.49, 33.66], [-12.78, 7.18, 32.38], [-0.13, 5.83, 32.2], [-12.78, 2.03, 31.03], [-0.13, 3.39, 30.86], [-12.8, 5.24, 29.56], [-0.12, 0.32, 29.26], [-12.88, 2.12, 28.07], [-0.11, 3.64, 27.8], [-12.78, 7.31, 26.64], [-0.11, 5.95, 26.12], [-12.5, 3.79, 25.43]], "largest_force_eV_per_A": 0.023}, "notes_on_the_results": {"warnings": ["ZnS's bare levels, and so the dipole, are those of its partly filled plane, and may be far from a real surface's. So may the line-up, where the crystals hardly bond.", "TlAgTe's bare levels, and so the dipole, are those of its partly filled plane, and may be far from a real surface's. So may the line-up, where the crystals hardly bond.", "The joined cell has rearranged, moving an atom of Zn in ZnS by 2.1 Å, and another search could end elsewhere."]}, "run_times": ["structure search with the learned potential PET-MAD and D3 (220 atoms): 486 s on 16 vCPUs (AMD EPYC).", "r²SCAN+rVV10 potentials and edges of a bulk crystal in our DFT code, 2 runs (2 to 12 atoms): 4 to 13 s each on 16 vCPUs (AMD EPYC).", "HSE06 band edges of a bulk crystal in our DFT code, 2 runs (2 to 12 atoms): 9 to 20 s each on 16 vCPUs (AMD EPYC, Intel Xeon).", "r²SCAN+rVV10 relaxation of a slab in our DFT code, 7 runs (108 to 220 atoms): 112 to 1,650 s each on 16 vCPUs (Intel Xeon).", "r²SCAN+rVV10 single point of a slab in our DFT code, 3 runs (220 atoms): 309 to 517 s each on 60 vCPUs (Intel Xeon).", "r²SCAN+rVV10 single point of a slab in our DFT code, 4 runs (108 to 112 atoms): 71 to 202 s each on 16 vCPUs (Intel Xeon)."]}